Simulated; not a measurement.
{"material": "amorphous Ge₁₂Ga₈Te₈₀", "family": "chalcogenide glasses", "design": {"Ge": 12, "As": 0, "Sb": 0, "Si": 0, "Ga": 8, "chalcogens": {"Te": 100}}, "nominal_atomic_percent": {"Ge": 12, "Ga": 8, "Te": 80.0}, "method": "One small cell of this glass, which a learned potential quenched from the melt. r²SCAN-D3 in the DFT code relaxed the atoms without spin, in a cell whose volume the potential had set, and HSE06 was run on the result. A gap lies between a cell's highest filled and lowest empty levels at Γ. The gap without tail states leaves about four orbitals per hundred atoms out of each band. The formation energy is from the elements' crystals, with no correction. The quench is many orders of magnitude faster than any real melt's, and the glass has no hydrogen or pores, so a deposited film may be denser or lighter. This composition may crystallise or unmix when it is really melted. In tests r²SCAN-D3 lowered the potential's resting cells by 20 to 75 meV/atom, so the potential's structures are approximate.", "check_against_measurements": "None of these values has been checked against measurements.", "atoms_in_the_cell": {"Ga": 6, "Ge": 9, "Te": 62}, "shows_crystalline_order": false, "formation_energy_ev_per_atom": 0.016, "r2scan_gap_ev": 0.341, "r2scan_gap_without_tail_states_ev": 0.853, "hse06_gap_ev": 0.48, "hse06_gap_without_tail_states_ev": 1.148, "relaxation": {"converged": true, "steps": 16, "energy_change_ev": -3.011, "largest_force_left_ev_per_angstrom": 0.05}, "structure_from_the_learned_potential": {"cubic_cell_side_angstrom": 13.999, "positions_angstrom": {"Ga": [[8.258, 12.994, 7.445], [13.708, 3.32, 11.677], [0.889, 8.544, 5.138], [10.764, 3.004, 8.855], [10.707, 4.682, 11.679], [12.826, 10.424, 2.726]], "Ge": [[5.735, 10.748, 2.284], [0.363, 2.474, 7.434], [2.583, 12.16, 0.78], [7.602, 1.929, 10.93], [5.218, 13.959, 9.008], [9.005, 3.047, 0.525], [9.523, 9.435, 8.273], [8.828, 10.635, 4.807], [6.521, 7.489, 7.239]], "Te": [[8.175, 3.042, 8.225], [3.843, 9.012, 12.238], [7.015, 9.829, 9.121], [4.691, 12.972, 13.195], [10.486, 11.581, 7.004], [7.438, 3.377, 2.603], [6.146, 5.99, 9.46], [1.021, 3.936, 9.493], [6.031, 5.11, 5.503], [6.865, 8.691, 3.513], [4.306, 6.765, 13.916], [2.226, 7.429, 10.624], [3.241, 10.056, 2.165], [8.79, 12.749, 3.175], [9.197, 7.355, 6.73], [13.37, 7.627, 7.067], [11.317, 2.056, 11.286], [11.199, 8.962, 10.231], [3.12, 10.599, 7.847], [5.835, 1.099, 0.989], [0.603, 11.709, 13.078], [10.985, 5.565, 9.26], [12.384, 5.423, 5.681], [1.19, 3.907, 1.457], [0.714, 10.026, 9.132], [6.384, 11.414, 6.36], [4.0, 11.913, 10.325], [11.069, 11.531, 11.283], [7.463, 7.79, 11.098], [11.23, 2.368, 3.688], [1.178, 1.961, 13.378], [7.661, 7.491, 1.105], [10.924, 8.82, 3.66], [11.833, 12.578, 1.561], [6.587, 10.909, 13.805], [13.814, 0.241, 3.23], [10.17, 10.936, 13.799], [0.127, 8.926, 0.977], [0.804, 13.742, 11.14], [7.742, 13.289, 10.006], [10.414, 7.346, 1.351], [12.834, 5.517, 12.882], [8.304, 4.785, 12.676], [3.357, 8.26, 5.989], [0.648, 7.025, 2.937], [4.937, 1.946, 10.775], [4.469, 3.851, 7.489], [11.564, 3.23, 1.101], [3.161, 5.136, 11.965], [13.552, 12.583, 8.81], [0.293, 11.036, 4.759], [11.979, 1.473, 7.167], [2.491, 0.088, 2.599], [3.756, 1.874, 5.602], [9.414, 4.456, 4.333], [8.128, 1.232, 6.115], [2.036, 0.427, 7.216], [3.847, 5.98, 3.944], [8.311, 0.652, 13.685], [3.894, 3.857, 2.006], [6.033, 12.993, 3.775], [0.776, 4.063, 5.36]]}}, "structure_relaxed_by_dft": {"cubic_cell_side_angstrom": 13.999, "positions_angstrom": {"Ga": [[8.368, 12.846, 7.399], [13.511, 3.404, 11.745], [0.706, 8.813, 5.024], [10.743, 3.042, 8.799], [10.724, 4.866, 11.657], [12.695, 10.472, 2.517]], "Ge": [[5.662, 10.798, 2.211], [0.445, 2.458, 7.538], [2.793, 12.126, 0.507], [7.461, 2.046, 10.456], [5.176, 13.597, 8.862], [8.91, 3.177, 0.726], [9.664, 9.406, 8.437], [9.055, 10.345, 4.813], [6.407, 7.651, 7.342]], "Te": [[8.21, 2.865, 7.903], [3.368, 8.631, 12.358], [7.222, 9.89, 9.405], [4.896, 12.679, 12.866], [10.647, 11.533, 7.221], [7.646, 3.504, 2.973], [6.691, 5.761, 9.424], [0.717, 4.112, 9.525], [5.723, 5.353, 5.663], [6.824, 8.861, 3.59], [3.661, 6.545, 0.167], [2.955, 6.87, 10.285], [3.184, 9.915, 1.853], [9.063, 12.737, 3.03], [9.023, 7.684, 6.54], [13.031, 7.892, 6.842], [11.158, 2.139, 11.307], [11.38, 8.814, 10.414], [2.926, 10.706, 7.537], [5.68, 1.013, 1.264], [0.597, 11.779, 13.113], [10.653, 5.609, 9.178], [12.888, 5.46, 5.53], [0.891, 3.482, 1.986], [0.447, 10.206, 8.853], [6.479, 11.249, 6.337], [4.133, 11.46, 10.342], [11.035, 11.39, 11.406], [7.353, 7.765, 11.228], [11.386, 2.322, 3.756], [1.041, 1.904, 13.278], [7.388, 7.629, 1.125], [10.962, 8.667, 3.337], [11.7, 12.656, 1.479], [6.508, 10.29, 13.729], [0.446, 0.949, 3.205], [9.742, 11.381, 13.879], [0.128, 9.023, 0.786], [1.391, 13.779, 11.28], [7.748, 13.388, 9.93], [10.145, 7.21, 1.046], [12.882, 5.703, 12.82], [8.451, 5.12, 12.98], [3.031, 8.205, 6.242], [0.587, 7.197, 2.861], [4.721, 1.881, 10.31], [4.557, 3.954, 7.965], [11.472, 2.83, 1.012], [2.879, 4.766, 12.097], [13.657, 12.818, 9.183], [0.115, 11.287, 4.513], [12.022, 1.601, 7.04], [2.887, 13.856, 2.554], [4.019, 1.901, 6.061], [9.839, 4.541, 4.377], [8.444, 0.96, 5.898], [2.113, 0.408, 7.391], [3.669, 6.336, 3.899], [8.019, 0.91, 13.828], [3.627, 3.852, 2.265], [6.21, 12.995, 3.709], [1.319, 4.159, 5.743]]}}, "run_times": ["a learned potential's quench at 0.5 K/ps in LAMMPS, 4 melts to a run, 4 runs (400 atoms): 3,807 to 5,488 s each on 4 vCPUs (AMD EPYC, Intel Xeon).", "a learned potential's quench of 6 small cells in LAMMPS (80 atoms): 242 s on 4 vCPUs (AMD EPYC).", "r²SCAN-D3 relaxation, 6 runs (77 to 82 atoms): 330 to 809 s each on 16 vCPUs (AMD EPYC, Intel Xeon).", "r²SCAN-D3 single point, 6 runs (77 to 82 atoms): 9 to 23 s each on 16 vCPUs (AMD EPYC, Intel Xeon).", "HSE06 single point, 6 runs (77 to 82 atoms): 29 to 111 s each on 16 vCPUs (AMD EPYC, Intel Xeon)."]}